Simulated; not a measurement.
{"property": "local vibrational modes of a defect", "host": "silicon", "formula": "Si", "defect": "Te on a site of Si paired with an interstitial F", "symbol": "Te_Si–F_i", "charge": "+1", "space_group_of_the_host": "Fd-3m", "series": ["Local modes of an interstitial F paired with another defect, in silicon", "Local modes of Te_Si–F_i in silicon, by charge", "Local modes of Te_Si–F_i(+1) across hosts"], "method": "Every value is calculated by DFT, and not measured, in the plane-wave PAW program VASP 6.6.1, and is in the meta-GGA r²SCAN unless it's under another method's name. The cell has 216 sites, on the lattice of r²SCAN in our DFT code, with one mean-value k-point, a cutoff of 500 eV and the PAW files F_GW_new, Si and Te_GW. Its charge has a uniform background, and its forces no correction for that. Each run began with a rough one in PBEsol, from neutral atoms, whose mismatch in charge can set off a BRMIX warning there. The form and spin that it starts from were the lowest at this charge in HSE06, in a search of many sites, shapes and spins in our DFT code, on an earlier build, in which this charge is stable for some Fermi levels. That leaves out states whose carrier spreads into the host's bands. Such a search misses a lower form in about 4% of cases. r²SCAN relaxed that start, and moved the light atom (F#1) by ±0.02 Å along three axes. The other force constants began as the perfect supercell's in r²SCAN, with guessed springs for new bonds. Those that a local mode needs were then calculated, by further moves along it, until at least 95% of it lay along calculated moves. That analysis is by our own code. To compare methods, r²SCAN, the screened hybrid HSE06 and the GGAs PBEsol and RPBE were each set to relax the defect in a cell of 64 sites with one k-point, and to move it there along the highest of those modes, up to three (only the highest of a degenerate set), allowing for a small change in their shape. All keep that one lattice. Each method's own would change its values. There is no dispersion term, spin–orbit coupling, temperature or zero-point expansion of the lattice.", "lab_check": "For modes of heavier atoms, r²SCAN passed a check against 45 measured lines in semiconductors, with none in an oxide. It found no mode for one. Its harmonic values of the rest were 2.0% off on average and 9% at worst, and its changes between defects in one host were 8% off, with the right sign in 269 of the 270 that were over 3%. HSE06 was about 2% off, and PBEsol and RPBE 3 to 4% too low. Over both H and heavier atoms, 45 isotope shifts were 4.6% off. Most of the measured lines were read in abstracts, reviews and tables, and no mode in a gap of the host's bands was among them.", "known_error": "In four defects in silicon, a 2×2×2 k-mesh changed the local modes in this cell by at most 1.3%. But it changed the two of H beside Pt by 6% and 25%, and H beside Ag didn't converge on it, so a defect with a deep level and a soft bond can be much further off. Harder PAW files at 950 eV changed 115 defects' modes by 0.5% on average and 7% at most. Moving every atom changed three defects' by at most 0.2%. A mode near a band's edge can count as local in one cell and not in another, and one can be missed if it's weakly localised, above all in a gap, or if it lies mostly on a displaced neighbour. Under 1,000 cm⁻¹ HSE06's values, which come from its forces, are now and then rough. ", "definitions": "A local mode here lies outside the perfect crystal's phonon bands (over 1% above their top, or in a gap and 2.5% clear of them), and has at least 30% of its kinetic energy on the light atoms and their neighbours. The defect's other atoms may have modes of their own, which are given apart, and only where they were calculated and lie over 2% above the bands. The point group is that of the atoms within about 3 Å of the defect, to 0.05 Å. Modes that it makes degenerate are given as one, at their mean, since the cell's shape and its k-points can split them, and can lower the point group too. Wavenumbers are harmonic unless they're called anharmonic, and are for each element's commonest isotope. Whether a mode shows in infrared absorption or Raman scattering isn't calculated. A light atom's force constants and own wavenumbers are with every other atom held, along its three principal axes, and aren't lines of a spectrum. Its quartiles are those of the wavenumbers among which its kinetic energy along that axis is shared once all atoms move. Inside the host's bands these are rough, since they rest mostly on the perfect crystal's force constants, and are no sharp lines. A small v is a vacancy.", "structure_in_r²SCAN": {"shape": "One F lies between the sites, with 1 Si at 1.70 Å. One Te lies on a 4-fold site of Si, with 4 Si at 2.60 to 2.87 Å. Those two atoms are 4.57 Å apart.", "point_group": "C3v", "atoms_Å": {"F#1": "0.000 0.000 0.000", "Si#2": "0.981 0.980 -0.984", "Te#3": "2.639 2.638 -2.644"}, "largest_force_left_eV/Å": 0.009}, "electrons_in_r²SCAN": {"net_spin_μB": 0, "least_gap_within_one_spin_at_the_k_point_eV": 1.02, "energies_of_other_net_spins_above_it_unrelaxed_with_64_sites_and_one_k_point_eV": {"2 μB": 1.24}}, "top_of_the_host's_phonon_bands_in_r²SCAN": "519 cm⁻¹, from the force constants of a perfect cell of 216 sites.", "local_modes": [{"r²SCAN_wavenumber_cm⁻¹": 614, "degeneracy": 1, "lies": "18% above the host's phonon bands", "motion": "It mainly stretches Si#2–F#1.", "shares_of_its_kinetic_energy": {"F#1": 0.61, "Si#2": 0.34}, "moves_for_a_longest_of_1": {"F#1": "-0.58 -0.58 0.58", "Si#2": "0.35 0.35 -0.36"}, "changes_of_bonds_with_those_moves": {"F#1–Si#2": 1.62}, "direction_of_F#1's_move": "0° from a ⟨111⟩ direction", "isotopes_in_r²SCAN": [{"change": "³⁰Si in place of ²⁸Si at Si#2", "wavenumber_cm⁻¹": 607, "shift_cm⁻¹": -7.0}], "by_method_with_64_sites_and_one_k_point_cm⁻¹": {"r²SCAN": 606, "HSE06": 611, "PBEsol": 559, "RPBE": 549}, "methods'_range_as_%_of_their_mean": 10.5}], "light_atoms_in_r²SCAN": [{"atom": "F#1", "neighbours_Å": {"Si#2": 1.7}, "principal_axes": [{"axis": "-0.58 -0.57 0.58", "force_constant_eV/Å²": 17.8, "own_wavenumber_cm⁻¹": 505, "quartiles_cm⁻¹": [240, 610, 610]}, {"axis": "0.45 0.37 0.81", "force_constant_eV/Å²": 4.98, "own_wavenumber_cm⁻¹": 267, "quartiles_cm⁻¹": [270, 270, 270]}, {"axis": "-0.68 0.73 0.04", "force_constant_eV/Å²": 4.91, "own_wavenumber_cm⁻¹": 265, "quartiles_cm⁻¹": [270, 270, 270]}]}], "bonds_by_method_with_64_sites_and_one_k_point_Å": {"F#1–Si#2": {"r²SCAN": 1.704, "HSE06": 1.702, "PBEsol": 1.733, "RPBE": 1.744}}, "host_crystal": {"primitive_cell_Å": ["0.0000 2.7221 -2.7221", "-2.7221 -2.7221 0.0000", "0.0000 2.7221 2.7221"], "supercell_matrices": {"216 sites": [[-3, -6, -3], [-3, 0, 3], [-3, 0, -3]], "64 sites": [[-2, -4, -2], [-2, 0, 2], [-2, 0, -2]]}}, "run_times": ["r²SCAN relaxation, force constants and local modes, in VASP, in the main cell (217 atoms): 3,352 s on 32 vCPUs (Intel Xeon).", "r²SCAN relaxation and displacements, in VASP, in the small cell (65 atoms): 281 s on 16 vCPUs (AMD EPYC).", "HSE06 relaxation and displacements, in VASP, in the small cell (65 atoms): 505 s on 16 vCPUs (AMD EPYC).", "PBEsol relaxation and displacements, in VASP, in the small cell (65 atoms): 142 s on 16 vCPUs (AMD EPYC).", "RPBE relaxation and displacements, in VASP, in the small cell (65 atoms): 140 s on 16 vCPUs (AMD EPYC).", "r²SCAN single point at another spin, in VASP, in the small cell (65 atoms): 51 s on 16 vCPUs (AMD EPYC)."]}